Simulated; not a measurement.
{"material": "amorphous Ge₃₈Si₁₆S₂₉.₄Te₁₆.₆", "family": "chalcogenide glasses", "design": {"Ge": 38, "As": 0, "Sb": 0, "Si": 16, "Ga": 0, "chalcogens": {"S": 64, "Te": 36}}, "nominal_atomic_percent": {"Ge": 38, "Si": 16, "S": 29.44, "Te": 16.56}, "method": "One small cell of this glass, which a learned potential quenched from the melt. r²SCAN-D3 in the DFT code relaxed the atoms without spin, in a cell whose volume the potential had set, and HSE06 was run on the result. A gap lies between a cell's highest filled and lowest empty levels at Γ. The gap without tail states leaves about four orbitals per hundred atoms out of each band. The formation energy is from the elements' crystals, with no correction. The quench is many orders of magnitude faster than any real melt's, and the glass has no hydrogen or pores, so a deposited film may be denser or lighter. This composition may crystallise or unmix when it is really melted. In tests r²SCAN-D3 lowered the potential's resting cells by 20 to 75 meV/atom, so the potential's structures are approximate.", "check_against_measurements": "None of these values has been checked against measurements.", "atoms_in_the_cell": {"Ge": 31, "S": 24, "Si": 13, "Te": 14}, "shows_crystalline_order": false, "formation_energy_ev_per_atom": -0.114, "r2scan_gap_ev": 0.276, "r2scan_gap_without_tail_states_ev": 1.133, "hse06_gap_ev": 0.506, "hse06_gap_without_tail_states_ev": 1.465, "relaxation": {"converged": true, "steps": 10, "energy_change_ev": -1.842, "largest_force_left_ev_per_angstrom": 0.042}, "structure_from_the_learned_potential": {"cubic_cell_side_angstrom": 13.312, "positions_angstrom": {"Ge": [[12.59, 2.402, 9.709], [2.292, 6.88, 11.589], [6.805, 4.288, 6.173], [1.249, 1.295, 10.784], [6.784, 3.547, 1.844], [10.832, 1.77, 11.409], [0.163, 0.522, 13.122], [11.823, 12.249, 6.795], [10.416, 11.548, 1.186], [3.649, 11.189, 6.022], [12.428, 10.246, 1.997], [9.872, 4.318, 8.162], [9.683, 12.17, 5.445], [4.815, 10.453, 8.197], [12.014, 10.34, 11.63], [0.964, 2.755, 2.708], [12.29, 4.654, 8.545], [7.543, 7.537, 8.377], [11.203, 12.75, 12.45], [3.843, 10.78, 10.453], [3.092, 6.443, 9.074], [5.038, 7.964, 8.155], [9.881, 7.49, 3.333], [13.003, 12.364, 3.206], [5.05, 5.458, 4.86], [11.465, 8.694, 7.833], [13.059, 6.254, 4.687], [1.718, 12.183, 10.097], [11.959, 1.259, 7.566], [12.546, 8.547, 5.564], [8.734, 3.05, 11.737]], "S": [[9.703, 8.047, 1.033], [5.286, 12.309, 11.379], [2.115, 4.198, 6.687], [11.192, 9.523, 3.967], [8.006, 10.226, 6.333], [8.517, 10.904, 9.419], [1.744, 5.98, 3.572], [7.47, 9.883, 12.69], [11.591, 5.899, 3.045], [1.113, 9.827, 5.416], [1.705, 4.74, 12.342], [6.808, 0.167, 7.722], [3.083, 2.69, 3.747], [3.806, 2.007, 0.075], [1.171, 0.385, 2.058], [5.197, 4.6, 11.993], [6.995, 1.603, 11.878], [6.92, 12.781, 1.161], [9.695, 1.834, 7.895], [7.52, 9.907, 3.022], [1.325, 7.535, 8.062], [2.07, 12.925, 6.264], [3.054, 2.54, 10.069], [4.548, 10.58, 1.197]], "Si": [[9.086, 9.326, 8.044], [2.854, 4.541, 4.701], [12.783, 6.981, 9.021], [6.001, 11.377, 13.138], [0.459, 11.853, 5.452], [8.465, 0.718, 6.481], [5.749, 2.825, 13.08], [8.214, 4.502, 9.879], [6.037, 11.381, 2.526], [8.648, 9.873, 1.184], [7.025, 11.359, 7.939], [3.345, 3.516, 11.919], [13.297, 4.478, 6.358]], "Te": [[12.878, 7.379, 11.504], [5.32, 12.669, 4.52], [8.179, 6.823, 10.788], [9.003, 4.364, 0.687], [12.475, 2.428, 5.129], [6.056, 3.885, 8.654], [8.794, 6.078, 6.394], [10.483, 0.135, 3.104], [5.774, 5.89, 2.41], [1.172, 11.046, 12.501], [7.815, 2.387, 4.68], [12.665, 10.857, 8.961], [4.727, 7.941, 5.56], [12.045, 2.831, 0.172]]}}, "structure_relaxed_by_dft": {"cubic_cell_side_angstrom": 13.312, "positions_angstrom": {"Ge": [[12.624, 2.344, 9.798], [2.039, 6.602, 11.44], [6.731, 4.214, 6.031], [1.269, 1.162, 10.944], [7.204, 3.556, 1.846], [10.909, 1.829, 11.563], [0.104, 0.839, 13.245], [11.68, 12.195, 6.786], [10.487, 11.702, 1.151], [3.617, 10.988, 5.859], [12.428, 10.108, 1.84], [9.893, 4.251, 8.109], [9.532, 12.091, 5.355], [4.743, 10.519, 8.219], [11.554, 10.473, 11.47], [0.841, 2.623, 2.863], [12.308, 4.634, 8.548], [7.481, 7.436, 8.285], [11.445, 12.8, 12.407], [3.964, 10.651, 10.615], [3.0, 6.356, 8.982], [4.974, 7.974, 8.014], [9.72, 7.522, 3.209], [12.995, 12.263, 3.151], [5.084, 5.465, 4.635], [11.399, 8.656, 7.812], [12.956, 6.252, 4.709], [1.856, 12.024, 10.423], [12.067, 1.196, 7.615], [12.417, 8.582, 5.482], [8.776, 3.051, 11.632]], "S": [[9.81, 8.284, 0.943], [5.269, 12.438, 11.399], [2.159, 4.383, 6.701], [11.054, 9.471, 3.919], [7.951, 10.332, 6.375], [8.593, 10.723, 9.514], [1.649, 6.083, 3.602], [7.414, 10.075, 12.667], [11.428, 5.813, 3.176], [1.01, 9.755, 5.321], [1.899, 4.733, 12.704], [6.877, 0.128, 7.997], [2.948, 2.738, 3.712], [4.029, 2.1, 0.255], [1.2, 0.36, 2.003], [5.295, 4.624, 11.86], [7.109, 1.621, 11.913], [6.895, 12.98, 1.237], [9.826, 1.853, 7.947], [7.561, 10.023, 2.943], [1.282, 7.702, 8.226], [2.099, 12.806, 6.352], [3.034, 2.439, 10.261], [4.537, 10.755, 1.247]], "Si": [[8.959, 9.279, 7.994], [2.823, 4.638, 4.647], [12.734, 6.983, 9.058], [5.973, 11.589, 13.18], [0.425, 11.842, 5.504], [8.463, 0.668, 6.629], [5.967, 2.973, 13.157], [8.184, 4.41, 9.753], [6.04, 11.523, 2.583], [8.65, 10.064, 1.096], [7.012, 11.306, 8.119], [3.498, 3.493, 12.057], [0.028, 4.498, 6.368]], "Te": [[12.687, 6.955, 11.554], [5.477, 12.615, 4.72], [8.441, 6.736, 10.607], [8.954, 4.794, 0.238], [12.426, 2.436, 5.244], [6.036, 3.805, 8.543], [8.749, 5.982, 6.321], [10.684, 0.313, 2.978], [5.902, 5.862, 2.244], [0.829, 10.521, 12.285], [7.842, 2.265, 4.76], [12.564, 10.834, 8.881], [5.031, 7.918, 5.415], [12.07, 3.049, 0.271]]}}, "run_times": ["a learned potential's quench at 0.5 K/ps in LAMMPS, 4 melts to a run, 4 runs (399 to 401 atoms): 5,404 to 6,785 s each on 4 vCPUs (AMD EPYC).", "a learned potential's quench of 6 small cells in LAMMPS (79 atoms): 257 s on 4 vCPUs (AMD EPYC).", "r²SCAN-D3 relaxation, 6 runs (79 to 82 atoms): 77 to 133 s each on 16 vCPUs (AMD EPYC, Intel Xeon).", "r²SCAN-D3 single point, 6 runs (79 to 82 atoms): 7 to 10 s each on 16 vCPUs (AMD EPYC, Intel Xeon).", "HSE06 single point, 6 runs (79 to 82 atoms): 18 to 33 s each on 16 vCPUs (AMD EPYC, Intel Xeon)."]}